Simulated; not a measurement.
{"series": "Diffusion of Os along grain boundaries of Rh (fcc)", "what_changes": "the boundary", "about": "These values are gathered from the members' own records, and the series may have further members that aren't given here. A pair of members is compared in the methods that have both. The methods disagree on it if two put it in opposite orders, each by more than any stated margin, and it's otherwise too close to tell if one is within that margin. Signs are counted likewise. A percentage is null where the mean size is within the margin. Agreement between methods doesn't show that they're right.", "quantities": [{"quantity": "activation energy in the easiest direction, in eV", "methods_and_checks": ["r²SCAN forms and saddles in the DFT code, from a learned potential's search, with the other methods as single points on those structures, scaled to their own lattices. They're at 0 K, with one defect in a small periodic cell. Each activation energy counts from the lowest state in its own cell, so a boundary that binds the mover can have a higher one than the crystal and still carry more. H, B, C, N and O were made to travel only as interstitials. This sort missed its lab check, of activation energies in metals. Differences between guests in one metal were off by 0.41 eV, or 148% of their measured size. Differences between metals' self-diffusion were off by 0.50 eV, or 54% of their measured size. Most guests' measurements are of the triple product, which includes segregation, and were compared with the route's top over the guest in the perfect crystal. The median of three of our higher-energy boundaries stood for a polycrystal. Each was taken in its easiest direction, though a real polycrystal needs the harder ones too."], "members": [{"member": "Σ5 (210)[001] symmetric tilt boundary", "r²SCAN": 2.32, "PBEsol": 2.44, "RPBE": 2.1}, {"member": "Σ5 (310)[001] symmetric tilt boundary", "r²SCAN": 1.56, "PBEsol": 1.66, "RPBE": 1.4}], "agreement": {"margin": 0.05, "all methods": {"on_each_member's_sign": {"agree": 2, "disagree": 0}, "on_each_pair's_order": {"agree": 1, "disagree": 0}}, "PBEsol against r²SCAN": {"on_each_member's_sign": {"agree": 2, "disagree": 0}, "on_each_pair's_order": {"agree": 1, "disagree": 0}, "mean_difference": 0.11, "mean_absolute_difference_as_percent_of_the_mean_size": 5.7, "mean_absolute_difference_in_changes_between_members_as_percent_of_their_mean_size": 2.6}, "RPBE against r²SCAN": {"on_each_member's_sign": {"agree": 2, "disagree": 0}, "on_each_pair's_order": {"agree": 1, "disagree": 0}, "mean_difference": -0.19, "mean_absolute_difference_as_percent_of_the_mean_size": 9.8, "mean_absolute_difference_in_changes_between_members_as_percent_of_their_mean_size": 7.9}}}, {"quantity": "segregation energy of the lowest state, in eV (negative where it's bound)", "methods_and_checks": ["r²SCAN forms and saddles in the DFT code, from a learned potential's search, with the other methods as single points on those structures, scaled to their own lattices. They're at 0 K, with one defect in a small periodic cell. Each activation energy counts from the lowest state in its own cell, so a boundary that binds the mover can have a higher one than the crystal and still carry more. H, B, C, N and O were made to travel only as interstitials. This sort missed its lab check, of activation energies in metals. Differences between guests in one metal were off by 0.41 eV, or 148% of their measured size. Differences between metals' self-diffusion were off by 0.50 eV, or 54% of their measured size. Most guests' measurements are of the triple product, which includes segregation, and were compared with the route's top over the guest in the perfect crystal. The median of three of our higher-energy boundaries stood for a polycrystal. Each was taken in its easiest direction, though a real polycrystal needs the harder ones too."], "members": [{"member": "Σ5 (210)[001] symmetric tilt boundary", "note": "For Os in place of Rh, with one Rh vacancy, in the perfect crystal: the final single point at its highest point in any direction is magnetic, which lowers it by 0.06 eV in r²SCAN, and it wasn't relaxed in that state.", "r²SCAN": -0.1, "PBEsol": -0.07, "RPBE": -0.09}, {"member": "Σ5 (310)[001] symmetric tilt boundary", "note": "For Os in place of Rh, with one Rh vacancy, in the perfect crystal: the final single point at its highest point in any direction is magnetic, which lowers it by 0.06 eV in r²SCAN, and it wasn't relaxed in that state.", "r²SCAN": -0.14, "PBEsol": -0.14, "RPBE": -0.13}], "agreement": {"margin": 0.05, "all methods": {"on_each_member's_sign": {"agree": 2, "disagree": 0}, "on_each_pair's_order": {"agree": 0, "disagree": 0, "too_close_to_tell": 1}}, "PBEsol against r²SCAN": {"on_each_member's_sign": {"agree": 2, "disagree": 0}, "on_each_pair's_order": {"agree": 0, "disagree": 0, "too_close_to_tell": 1}, "mean_difference": 0.015, "mean_absolute_difference_as_percent_of_the_mean_size": 12.5, "mean_absolute_difference_in_changes_between_members_as_percent_of_their_mean_size": null}, "RPBE against r²SCAN": {"on_each_member's_sign": {"agree": 2, "disagree": 0}, "on_each_pair's_order": {"agree": 0, "disagree": 0, "too_close_to_tell": 1}, "mean_difference": 0.01, "mean_absolute_difference_as_percent_of_the_mean_size": 8.3, "mean_absolute_difference_in_changes_between_members_as_percent_of_their_mean_size": null}}}, {"quantity": "activation energy in the easiest direction less the perfect crystal's, in eV", "methods_and_checks": ["r²SCAN forms and saddles in the DFT code, from a learned potential's search, with the other methods as single points on those structures, scaled to their own lattices. They're at 0 K, with one defect in a small periodic cell. Each activation energy counts from the lowest state in its own cell, so a boundary that binds the mover can have a higher one than the crystal and still carry more. H, B, C, N and O were made to travel only as interstitials. This sort missed its lab check, of activation energies in metals. Differences between guests in one metal were off by 0.41 eV, or 148% of their measured size. Differences between metals' self-diffusion were off by 0.50 eV, or 54% of their measured size. Most guests' measurements are of the triple product, which includes segregation, and were compared with the route's top over the guest in the perfect crystal. The median of three of our higher-energy boundaries stood for a polycrystal. Each was taken in its easiest direction, though a real polycrystal needs the harder ones too."], "members": [{"member": "Σ5 (210)[001] symmetric tilt boundary", "note": "For Os in place of Rh, with one Rh vacancy, in the perfect crystal: the final single point at its highest point in any direction is magnetic, which lowers it by 0.06 eV in r²SCAN, and it wasn't relaxed in that state.", "r²SCAN": -2.07, "PBEsol": -2.37, "RPBE": -2.04}, {"member": "Σ5 (310)[001] symmetric tilt boundary", "note": "For Os in place of Rh, with one Rh vacancy, in the perfect crystal: the final single point at its highest point in any direction is magnetic, which lowers it by 0.06 eV in r²SCAN, and it wasn't relaxed in that state.", "r²SCAN": -2.83, "PBEsol": -3.15, "RPBE": -2.74}], "agreement": {"margin": 0.05, "all methods": {"on_each_member's_sign": {"agree": 2, "disagree": 0}, "on_each_pair's_order": {"agree": 1, "disagree": 0}}, "PBEsol against r²SCAN": {"on_each_member's_sign": {"agree": 2, "disagree": 0}, "on_each_pair's_order": {"agree": 1, "disagree": 0}, "mean_difference": -0.31, "mean_absolute_difference_as_percent_of_the_mean_size": 12.7, "mean_absolute_difference_in_changes_between_members_as_percent_of_their_mean_size": 2.6}, "RPBE against r²SCAN": {"on_each_member's_sign": {"agree": 2, "disagree": 0}, "on_each_pair's_order": {"agree": 1, "disagree": 0}, "mean_difference": 0.06, "mean_absolute_difference_as_percent_of_the_mean_size": 2.4, "mean_absolute_difference_in_changes_between_members_as_percent_of_their_mean_size": 7.9}}}, {"quantity": "activation energy of that mover's dilute flux in the easiest direction less the perfect crystal's, in eV (with the segregation energy counted)", "methods_and_checks": ["r²SCAN forms and saddles in the DFT code, from a learned potential's search, with the other methods as single points on those structures, scaled to their own lattices. They're at 0 K, with one defect in a small periodic cell. Each activation energy counts from the lowest state in its own cell, so a boundary that binds the mover can have a higher one than the crystal and still carry more. H, B, C, N and O were made to travel only as interstitials. This sort missed its lab check, of activation energies in metals. Differences between guests in one metal were off by 0.41 eV, or 148% of their measured size. Differences between metals' self-diffusion were off by 0.50 eV, or 54% of their measured size. Most guests' measurements are of the triple product, which includes segregation, and were compared with the route's top over the guest in the perfect crystal. The median of three of our higher-energy boundaries stood for a polycrystal. Each was taken in its easiest direction, though a real polycrystal needs the harder ones too."], "members": [{"member": "Σ5 (210)[001] symmetric tilt boundary", "note": "For Os in place of Rh, with one Rh vacancy, in the perfect crystal: the final single point at its highest point in any direction is magnetic, which lowers it by 0.06 eV in r²SCAN, and it wasn't relaxed in that state.", "r²SCAN": -2.17, "PBEsol": -2.44, "RPBE": -2.13}, {"member": "Σ5 (310)[001] symmetric tilt boundary", "note": "For Os in place of Rh, with one Rh vacancy, in the perfect crystal: the final single point at its highest point in any direction is magnetic, which lowers it by 0.06 eV in r²SCAN, and it wasn't relaxed in that state.", "r²SCAN": -2.97, "PBEsol": -3.29, "RPBE": -2.87}], "agreement": {"margin": 0.05, "all methods": {"on_each_member's_sign": {"agree": 2, "disagree": 0}, "on_each_pair's_order": {"agree": 1, "disagree": 0}}, "PBEsol against r²SCAN": {"on_each_member's_sign": {"agree": 2, "disagree": 0}, "on_each_pair's_order": {"agree": 1, "disagree": 0}, "mean_difference": -0.295, "mean_absolute_difference_as_percent_of_the_mean_size": 11.5, "mean_absolute_difference_in_changes_between_members_as_percent_of_their_mean_size": 6.2}, "RPBE against r²SCAN": {"on_each_member's_sign": {"agree": 2, "disagree": 0}, "on_each_pair's_order": {"agree": 1, "disagree": 0}, "mean_difference": 0.07, "mean_absolute_difference_as_percent_of_the_mean_size": 2.7, "mean_absolute_difference_in_changes_between_members_as_percent_of_their_mean_size": 7.5}}}]}